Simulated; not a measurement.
{"formula": "Ba3WP4", "space_group": "Pbca", "property": "orbital make-up of the electronic states", "method": {"name": "r²SCAN+rVV10, with Löwdin's projections of the states", "program": "our DFT code", "known_error": "In our tests on 61 crystals, our DFT code and VASP agreed within 0.05 eV on a centre and 1 point on a share nine times in ten, but another choice of orbitals often changes a share by 10 to 60% of itself, and typically moves a centre by 0.1 eV, or by 0.3 for an early metal's d and 0.7 for a metal's p."}, "notes": ["Our DFT code projects the states on free atoms' orbitals, made orthogonal by Löwdin's method, and our own script averages over energy, so counts and shares are approximate.", "A shell's centre is the mean energy of the middle 80% of its filled states, over all its element's atoms, and its marks are the means around their 10% and 90% points. Its count includes its share of the bonds, so a formally empty shell has one too.", "Energies are from the valence-band top, and states are counted down to −17 eV. A shell may have gaps between its marks, so its centre is a mean and needn't be a level. Weight in a distant band can pull a mark far out, and the centre too.", "The shares of the highest filled and the lowest empty state are means over any states that are degenerate with them. Those within 0.3 eV can differ, since a flatter band nearby can outweigh that state.", "The rest of the states lies in shells that aren't named, such as most elements' outer s, or in no orbital, as between the atoms. Most metals' empty p shells aren't projected on, so their neighbours' counts and shares take in part of that weight.", "The empty d shell of Ba is projected on for the shares, and not for the counts.", "The d shell of Ba is wide enough to take in part of the neighbours' states, so its weight in the filled states can be too high.", "These states are calculated without spin–orbit coupling, which would split Ba 5p and W 5d."], "caution": "The crystal's structure or ground state is in some doubt; see the notes after the results.", "structure": {"cell": {"a": 11.834, "b": 13.58, "c": 12.732}, "sites": [["Ba", "8c", 0.0229, 0.1093, 0.1401], ["Ba", "8c", 0.1349, 0.6562, 0.0206], ["Ba", "8c", 0.1973, 0.102, 0.7185], ["W", "8c", 0.1906, 0.1051, 0.3999], ["P", "8c", 0.054, 0.5047, 0.8473], ["P", "8c", 0.1173, 0.2272, 0.4993], ["P", "8c", 0.1808, 0.5238, 0.5014], ["P", "8c", 0.2187, 0.6706, 0.2574]], "relaxed_in": "r²SCAN+rVV10", "starting_structure": "a guess, made by putting other elements into another crystal's structure, and relaxing or resizing it with learned potentials"}, "values": {"filled_shells": {"Ba 5p": {"electrons_per_atom": 6.0, "centre_eV": -13.04, "lower_mark_eV": -13.5, "upper_mark_eV": -12.2}, "W 5d": {"electrons_per_atom": 4.9, "centre_eV": null, "lower_mark_eV": null, "upper_mark_eV": -2.1}, "P 3p": {"electrons_per_atom": 4.3, "centre_eV": -1.78, "lower_mark_eV": -3.0, "upper_mark_eV": -0.4}}, "shares_within_0.3_eV_of_the_valence_band_top_percent": {"P 3p": 82, "Ba 5d": 13, "W 5d": 2, "the rest": 3}, "shares_within_0.3_eV_of_the_conduction_band_bottom_percent": {"Ba 5d": 39, "W 5d": 34, "P 3p": 18, "the rest": 9}, "shares_of_the_highest_filled_state_percent": {"P 3p": 87, "Ba 5d": 9, "W 5d": 1, "the rest": 3}, "shares_of_the_lowest_empty_state_percent": {"Ba 5d": 39, "W 5d": 35, "P 3p": 18, "the rest": 7}}, "ground_state": {"method": "r²SCAN+rVV10", "program": "our DFT code", "energy_above_hull_meV_per_atom": 0, "magnetic_order": "none"}, "notes_on_the_results": {"notes": ["Part of W 5d lies far down, among the s bands, which pull its lower mark down to −6.5 eV, and can pull its centre too, which comes out at −2.70 eV, so neither is given as a value.", "The highest energy at which Ba 5p holds most of the states is −12.64 eV, and the next band begins 2.40 eV above that.", "The remaining notes are on the crystal's structure and ground state.", "At its size, the gap in r²SCAN+rVV10 is typically 20 to 40% too narrow, by our tests, and can be under half the real one."]}, "run_times": {"this_property": ["Our DFT code, r²SCAN+rVV10 single point with density of states, 2 runs (64 atoms, 3×3×3 k-mesh, 100-point k-mesh for the density of states): 11 to 20 min each on 16 vCPUs (Intel Xeon).", "Of these, the runs added for the analysis of the shells (methods run: r²SCAN+rVV10) used 5.3 vCPU-hours.", "Of these, the runs added for the analysis of the band edges (methods run: r²SCAN+rVV10) used 3.0 vCPU-hours.", "A calculation may also rest on runs that weren't added for it."]}}